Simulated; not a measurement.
{"property": "migration barrier, by several methods", "host": "GaAs", "host_structure": "zinc-blende", "defect": "interstitial Ni", "charge": 0, "unpaired_electrons": 0, "definition": "The highest point of the lowest path that was found on which the guest can travel without end in at least one direction, counted from the defect's lowest form (a form is a relaxed local minimum), at a fixed charge and spin. As for diffusion in equilibrium, the path needn't pass through that form, though a guest that starts there has to get out of it first. The guest may take a host atom's site while that atom stays beside it (within 3.3 Å for the lowest form, unless the path has a lower one, and about 4.7 Å on the way, or 0.3 Å more in the larger cell). It leaves out the energy to form the defect, and any trapping at others. That path is r²SCAN's, for travel in all three dimensions. A rough first look in r²SCAN tried the charges +2, +1 and 0, and set aside +2, for which it had no lowest form that held its carriers. This one was taken as the lowest of the rest over part of the gap. It needn't be the stable one at a given Fermi level.", "in_every_method": "The structures are r²SCAN's, in fixed supercells on the host's r²SCAN lattice, and the other methods' values are at those. A method shares the doubts of those that it builds on. There is no zero-point, thermal or spin–orbit term, and the two functionals have no added dispersion term. The values are for supercells with no spin polarisation, and a state with opposite moments on two parts of the defect can be lower.", "check_against_measurements": "The measured barriers were of guests and vacancies, mostly in silicon, all under 2.1 eV, and none of a halogen. RPA+ and CCSD(T) came no nearer than r²SCAN. The search can miss a lower form or path, which no later method would mend, and a measured barrier can include trapping or be along a harder direction.", "methods": [{"method": "r²SCAN", "program": "dft", "how": "Plane-wave PAW DFT, on the host's r²SCAN lattice, with the supercell fixed and all atoms free. Forms were relaxed from many starts and joined by climbing-image elastic bands, in r²SCAN at 420 eV, in 64 sites with 2×2×2 k-points. The search then went on from its low forms and hops in 216 sites with one mean-value k-point. In all it took 52 relaxations and 18 bands in r²SCAN. r²SCAN's barrier is from single points on the deciding structures, at 520 eV with 2×2×2 k-points. Those runs were made earlier, and aren't among the times below.", "known_error": "It missed 20 measured barriers in covalent semiconductors by 0.11 eV on average (at worst 0.75 too low).", "barrier_eV": 0.46}, {"method": "HSE06", "program": "dft", "how": "r²SCAN's value, plus the change from r²SCAN to HSE06 in self-consistent single points, in 64 sites at 520 eV with 2×2×2 k-points.", "known_error": "It missed 20 measured barriers in covalent semiconductors by 0.14 eV on average (at worst 0.76 too low).", "barrier_eV": 0.43}, {"method": "RPA+ on r²SCAN's orbitals", "program": "dft", "how": "r²SCAN's value, plus the change from r²SCAN to exact exchange with random-phase correlation and a local short-range correction, evaluated once on r²SCAN's orbitals. That is for the whole cell of 64 sites at 500 eV, without the cores' correlation, at the one k-point (½, ½, 0).", "known_error": "It missed 19 measured barriers in covalent semiconductors by 0.11 eV on average (at worst 0.78 too low). Another k-point moved its change by up to 0.24 eV in a test with a small gap, and by 0.03 or less in four others.", "barrier_eV": 0.45, "each_run_with_its_scf": ["34.2 minutes on 32 vCPUs, with 26 GiB", "33.4 minutes on 32 vCPUs, with 26 GiB"]}, {"method": "RPA+ on HSE06's orbitals", "program": "dft", "how": "HSE06's value, plus the change from HSE06 to exact exchange with random-phase correlation and a local short-range correction, evaluated once on HSE06's orbitals. That is for the whole cell of 64 sites at 500 eV, without the cores' correlation, at the one k-point (½, ½, 0).", "known_error": "It missed 20 measured barriers in covalent semiconductors by 0.11 eV on average (at worst 0.77 too low). Other k-points moved its change by up to 0.05 eV in five hops in Si and Ge.", "barrier_eV": 0.43, "each_run_with_its_scf": ["45.0 minutes on 32 vCPUs, with 33 GiB", "41.3 minutes on 32 vCPUs, with 33 GiB"]}, {"method": "CCSD(T) embedded in RPA+", "program": "dft", "how": "The value in RPA+ on HSE06's orbitals, plus the change when coupled cluster with singles, doubles and perturbative triples replaces it for a region around the defect, in the same cell and at the same k-point. It keeps about 8 to 11 virtual natural orbitals for each occupied one, with an MP2 correction for more. The rest of the crystal stays in RPA+.", "known_error": "It missed 20 measured barriers in covalent semiconductors by 0.11 eV on average (at worst 0.73 too low). A larger region or more virtual orbitals moved it by up to 0.03 eV in five simple closed-shell hops.", "why_null": "It wasn't run, since a region of whole shells, with all the nearest neighbours of the atoms that change, would have over about 48 occupied orbitals, the limit that was set for these machines' memory.", "barrier_eV": null}], "structures": {"about": "r²SCAN's places in the smaller cell, in Å, of the atoms near the change, at the minimum and then at the saddle, where like atoms are paired by nearness. The saddle needn't lie beside the minimum, so the arrows needn't show a single hop, and an atom's periodic image may be nearer to the guest than the place that is shown.", "unit_cell_ang": [[5.667, 0.0, 0.0], [0.0, 5.667, 0.0], [0.0, 0.0, 5.667]], "supercell_ang": [[0.0, -11.334, 0.0], [-11.334, 0.0, 0.0], [0.0, 0.0, -11.334]], "atoms": ["Ni 0.00 0.00 0.00 → -0.35 -0.93 -0.64", "Ga 0.63 -2.25 0.64 → 0.76 -2.35 0.78", "As 2.12 -0.79 -0.79 → 2.07 -0.81 -0.76", "As -0.79 2.12 -0.78 → -0.79 2.07 -0.80", "As -0.79 -0.78 2.12 → -0.76 -0.81 2.03", "Ga 0.63 0.64 -2.25 → 0.64 0.65 -2.22", "Ga -2.25 0.64 0.64 → -2.18 0.60 0.59", "Ga -2.19 -2.19 -2.19 → -2.18 -2.16 -2.17", "As -0.79 -3.64 -0.79 → -0.76 -3.60 -0.75", "As -0.79 -0.79 -3.64 → -0.79 -0.77 -3.64"]}, "run_times": ["r²SCAN single point, in the DFT code, 2 runs (65 atoms): 33 to 34 s each on 16 vCPUs (AMD EPYC).", "HSE06 single point, in the DFT code, 2 runs (65 atoms): 202 to 230 s each on 16 vCPUs (AMD EPYC).", "RPA+ single point on r²SCAN's orbitals, in the DFT code, 2 runs (65 atoms): 2,002 to 2,052 s each on 32 vCPUs (AMD EPYC).", "RPA+ single point on HSE06's orbitals, in the DFT code, 2 runs (65 atoms): 2,480 to 2,700 s each on 32 vCPUs (AMD EPYC)."]}